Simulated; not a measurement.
{"property": "how strain changes a point defect's energies", "host": "germanium", "formula": "Ge", "defect": "a vacancy of Ge paired with an interstitial H", "symbol": "v_Ge–H_i", "method": "Plane-wave PAW DFT, in a supercell of 256 sites with one k-point away from Γ, Gaussian smearing of 0.01 eV and no symmetry, at 0 K and without vibrations, dispersion or spin–orbit coupling. Each charge starts from its own lowest site, structure and spin, which a search of many sites, rebonded shapes and random moves had found in r²SCAN and HSE06, without strain and with an older build. Other low shapes or spins were tried again here, and any that came lower was taken. HSE06 relaxed the atoms to 0.005 eV/Å without strain, and to 0.01 at each strain of the series. DD-r²SCAN and r²SCAN each moved the atoms again, without strain. Each method has its own lattice and elastic constants, and its cutoff's middle is 510 eV in HSE06, 570 eV in DD-r²SCAN and 570 eV in r²SCAN. DD-r²SCAN is a dielectric-dependent global hybrid on r²SCAN, whose 5.8% of exact exchange is the inverse of r²SCAN's optical permittivity. Each relaxed cell was searched for lower electronic states, with an open shell's net spin held. A strained one starts from the unstrained structure and magnetic order, so another form may come lower under strain. Dipoles come from the stress less the perfect supercell's, averaged over the defect's own symmetry. Charged formation energies have Kumagai and Oba's correction, with r²SCAN's static permittivity and its slope in the strain. Their dipoles take the band edge's own slope, in place of the program's estimated offset.", "known_error": "Against measurements, and as a share of their mean size, HSE06 missed the volumes of 12 dopants in Si, Ge, GaAs and diamond by 20% on average, the pressure shifts of 16 levels in Si, Ge, GaAs and InP by 19%, and the traceless dipoles of 6 defects in Si and diamond by 26%, with every clear sign right. Most of those levels' shifts are largely the band's own. No other host was checked, and so no oxide or nitride.", "definitions": "Strain and stress are positive in tension. The conventional cell's a lies along x and its b in the plane of x and y, and tensors are listed as xx, yy, zz, yz, xz and xy. The elastic dipole is minus the formation energy's slope in the strain, with the atoms' chemical potentials fixed. The relaxation volume is that energy's slope in the pressure, where 1 Å³ is 6.24 meV/GPa. It's the crystal's change of volume at a fixed number of sites. An atom's listed neighbours are only its nearest, and may leave out bonds that are over about a tenth longer. So these volumes and the series leave out the new site that a vacancy's atom may take elsewhere, which its formation volume and enthalpy would include. A charged defect's values depend on where its electrons go, and have the Fermi level tied to the valence band's top unless they name the conduction band. Where a strain splits either edge, dipoles and slopes take its mean, while the series takes the highest valence state and the lowest conduction one. Germanium's gap and conduction edge are taken at L, as in the real crystal, though a method can put Γ lower. Under biaxial strain the crystal is a film on the named plane with a free face, and under uniaxial stress a bar along the named direction with free sides, both by linear elasticity. Slopes are for the printed orientation under each equivalent plane or direction. The series takes at each sign the one that lowers the energy most, as if the defect could turn. Each charge is oriented and turned by itself, so the difference of two charges' printed slopes needn't be a level's.", "notes": ["In this host relaxation volumes, and the slopes that follow from them, depend on the supercell's size. In r²SCAN a larger supercell changed 9 of 13 tested states' relaxation volumes in this host by 12 to 36%.", "At the charge -1: Another spin lay close in the search, so the spin is uncertain.", "By the search it can also take the charge -3, at which it wasn't strained."], "host_crystal": {"space_group": "Fd-3m", "a_b_c_Å": {"HSE06": [5.686, 5.686, 5.686], "DD-r²SCAN": [5.667, 5.667, 5.667], "r²SCAN": [5.676, 5.676, 5.676]}, "volume_per_atom_Å3": {"HSE06": 22.98, "DD-r²SCAN": 22.75, "r²SCAN": 22.86}, "bulk_modulus_GPa": {"HSE06": 72, "DD-r²SCAN": 74, "r²SCAN": 72}, "elastic_constants_in_HSE06_GPa": {"C11": 128, "C12": 44, "C44": 68}, "band_gap_eV": {"HSE06": 0.74, "DD-r²SCAN": 0.67, "r²SCAN": 0.43}, "gap_under_pressure_meV_per_GPa": {"HSE06": 51.2, "DD-r²SCAN": 48.4, "r²SCAN": 46.5}, "dipole_to_add_per_unit_charge_for_the_conduction_band_in_HSE06_eV": [3.7, 3.7, 3.7, 0.0, 0.0, 0.0]}, "states": [{"charge": 0, "net_spin_μB": 1, "structure_in_HSE06": {"point_group_within_0.04_Å": "m", "in_words": "One H has 1 Ge at 1.54 Å, and lies 1.09 Å from a site of Ge, which in the perfect crystal has 4 neighbours at a mean 2.46 Å. The host's other largest moves are Ge by 0.39 Å and Ge by 0.38 Å. The largest moments, in μB, are 0.35 on Ge.", "nearest_atoms_Å": ["H 0.00 0.00 0.00", "Ge 0.92 0.83 -0.92", "Ge -1.77 -2.10 -0.53", "Ge 0.53 -2.10 1.77", "Ge -1.95 0.60 1.95"]}, "Bader_charges_and_volumes_in_HSE06": "H -0.34 e and 8.4 Å³", "elastic_dipole_eV": {"HSE06": [-6.3, 0.0, -6.3, -2.2, -7.3, 2.2], "DD-r²SCAN": [-6.0, -0.2, -6.0, -2.2, -6.9, 2.2], "r²SCAN": [-5.8, -0.9, -5.8, -2.4, -6.5, 2.4]}, "relaxation_volume_Å3": {"HSE06": -9.4, "DD-r²SCAN": -8.8, "r²SCAN": -9.3}, "slopes_of_the_formation_energy": {"meV_per_%_of_biaxial_strain": {"(0 0 1), (1 0 0)": {"HSE06": 20, "DD-r²SCAN": 20, "r²SCAN": 26}, "(0 1 0)": {"HSE06": 127, "DD-r²SCAN": 119, "r²SCAN": 109}}, "meV_per_%_of_strain_under_uniaxial_stress": {"[1 1 0], [1 0 -1], [0 1 -1]": {"HSE06": -12, "DD-r²SCAN": -12, "r²SCAN": -12}, "[1 -1 0], [0 1 1]": {"HSE06": 32, "DD-r²SCAN": 32, "r²SCAN": 37}, "[1 0 1]": {"HSE06": 136, "DD-r²SCAN": 128, "r²SCAN": 120}}}}, {"charge": -1, "net_spin_μB": 2, "structure_in_HSE06": {"point_group_within_0.04_Å": "3m", "in_words": "One H has 1 Ge at 1.54 Å, and lies 1.08 Å from a site of Ge, which in the perfect crystal has 4 neighbours at a mean 2.46 Å. The host's other largest moves are Ge by 0.32 Å, Ge by 0.32 Å and Ge by 0.32 Å. The largest moments, in μB, are 0.25 on Ge, 0.25 on Ge and 0.25 on Ge.", "nearest_atoms_Å": ["H 0.00 0.00 0.00", "Ge -0.89 0.89 0.89", "Ge -0.55 -1.90 -1.90", "Ge 1.90 0.55 -1.90", "Ge 1.90 -1.90 0.55"]}, "Bader_charges_and_volumes_in_HSE06": "H -0.32 e and 8.0 Å³", "elastic_dipole_eV": {"HSE06": [-4.1, -4.1, -4.1, 2.7, -2.7, -2.7], "DD-r²SCAN": [-4.1, -4.1, -4.1, 2.6, -2.6, -2.6], "r²SCAN": [-4.2, -4.2, -4.2, 2.6, -2.6, -2.6]}, "relaxation_volume_Å3": {"HSE06": -9.0, "DD-r²SCAN": -8.8, "r²SCAN": -9.3}, "relaxation_volume_with_the_Fermi_level_at_the_conduction_band_Å3": {"HSE06": -17.2, "DD-r²SCAN": -16.6, "r²SCAN": -16.8}, "slopes_of_the_formation_energy": {"meV_per_%_of_biaxial_strain": {"(0 0 1), (0 1 0), (1 0 0)": {"HSE06": 53, "DD-r²SCAN": 53, "r²SCAN": 54}}, "meV_per_%_of_strain_under_uniaxial_stress": {"[1 1 0], [1 0 1], [0 1 -1]": {"HSE06": 54, "DD-r²SCAN": 53, "r²SCAN": 53}, "[1 -1 0], [1 0 -1], [0 1 1]": {"HSE06": -2, "DD-r²SCAN": -1, "r²SCAN": 0}}}}, {"charge": -2, "net_spin_μB": 1, "structure_in_HSE06": {"point_group_within_0.04_Å": "m", "in_words": "One H has 1 Ge at 1.54 Å, and lies 1.07 Å from a site of Ge, which in the perfect crystal has 4 neighbours at a mean 2.46 Å. The host's other largest moves are Ge by 0.42 Å, Ge by 0.41 Å and Ge by 0.41 Å. The largest moments, in μB, are 0.17 on Ge and 0.16 on Ge.", "nearest_atoms_Å": ["H 0.00 0.00 0.00", "Ge -0.90 0.86 0.90", "Ge 1.81 0.50 -1.80", "Ge -0.51 -1.96 -1.76", "Ge 1.77 -1.96 0.52"]}, "Bader_charges_and_volumes_in_HSE06": "H -0.31 e and 7.5 Å³", "elastic_dipole_eV": {"HSE06": [-5.5, -1.7, -5.5, 0.3, -4.7, -0.3], "DD-r²SCAN": [-5.5, -1.6, -5.5, 0.2, -4.6, -0.2], "r²SCAN": [-5.4, -1.8, -5.4, 0.2, -4.5, -0.2]}, "relaxation_volume_Å3": {"HSE06": -9.4, "DD-r²SCAN": -9.1, "r²SCAN": -9.5}, "relaxation_volume_with_the_Fermi_level_at_the_conduction_band_Å3": {"HSE06": -25.8, "DD-r²SCAN": -24.6, "r²SCAN": -24.4}, "slopes_of_the_formation_energy": {"meV_per_%_of_biaxial_strain": {"(0 0 1), (1 0 0)": {"HSE06": 34, "DD-r²SCAN": 33, "r²SCAN": 35}, "(0 1 0)": {"HSE06": 99, "DD-r²SCAN": 98, "r²SCAN": 96}}, "meV_per_%_of_strain_under_uniaxial_stress": {"[1 1 0], [0 1 -1]": {"HSE06": 19, "DD-r²SCAN": 18, "r²SCAN": 20}, "[1 -1 0], [0 1 1]": {"HSE06": 14, "DD-r²SCAN": 14, "r²SCAN": 15}, "[1 0 -1]": {"HSE06": 1, "DD-r²SCAN": 1, "r²SCAN": 2}, "[1 0 1]": {"HSE06": 96, "DD-r²SCAN": 95, "r²SCAN": 93}}}}], "levels": [{"transition": "(0/-1)", "above_the_valence_band_eV": {"HSE06": 0.17, "DD-r²SCAN": 0.13, "r²SCAN": 0.05}, "growth_of_its_distance_from_the_valence_band_meV_per_GPa": {"HSE06": 2, "DD-r²SCAN": 0, "r²SCAN": 0}, "growth_of_its_distance_from_the_conduction_band_meV_per_GPa": {"HSE06": 49, "DD-r²SCAN": 48, "r²SCAN": 47}}, {"transition": "(-1/-2)", "above_the_valence_band_eV": {"HSE06": 0.45, "DD-r²SCAN": 0.42, "r²SCAN": 0.3}, "growth_of_its_distance_from_the_valence_band_meV_per_GPa": {"HSE06": -2, "DD-r²SCAN": -2, "r²SCAN": -1}, "growth_of_its_distance_from_the_conduction_band_meV_per_GPa": {"HSE06": 54, "DD-r²SCAN": 50, "r²SCAN": 48}}], "agreement_of_the_methods": "Each of the defect's volumes and slopes has 3 methods. Of the 19 that aren't close to zero, they agree on every sign, and their range is a median 6% of the largest size. With r²SCAN in a supercell of 440 sites with its own shape and k-point, the relaxation volume of the charge 0 is -10.8 Å³ against -9.3, which differs by 7% of the host's volume per atom. Its dipole's components change by up to 4.3 eV and its principal values by 1.4, of at most 12.3, so its shape and the slopes that follow from it aren't settled. With r²SCAN in a supercell of 440 sites with its own shape and k-point, the relaxation volume of the charge -1 is -10.7 Å³ against -9.3, which differs by 6% of the host's volume per atom. Its dipole's components change by up to 1.1 eV and its principal values by 0.8, of at most 6.8. With r²SCAN in a supercell of 440 sites with its own shape and k-point, the relaxation volume of the charge -2 is -10.6 Å³ against -9.5, which differs by 5% of the host's volume per atom. Its dipole's components change by up to 4.0 eV and its principal values by 0.6, of at most 9.9, so its shape and the slopes that follow from it aren't settled.", "series_in_HSE06": {"hydrostatic_pressure": {"volume_change_%": [-1.5, 0.0, 1.5], "pressure_GPa": [1.12, 0.0, -1.04], "band_gap_eV": [0.796, 0.74, 0.686], "charge_0": {"change_in_formation_energy_meV": [-73, 0, 54], "mean_distance_from_H_to_its_1_nearest_Ge_Å": [1.536, 1.538, 1.538]}, "charge_-1": {"change_in_formation_energy_meV": [-71, 0, 53], "mean_distance_from_H_to_its_1_nearest_Ge_Å": [1.535, 1.537, 1.538]}, "charge_-2": {"change_in_formation_energy_meV": [-75, 0, 58], "mean_distance_from_H_to_its_1_nearest_Ge_Å": [1.537, 1.539, 1.541]}, "(0/-1)_above_the_valence_band_eV": [0.177, 0.174, 0.173], "(-1/-2)_above_the_valence_band_eV": [0.445, 0.449, 0.453]}, "biaxial_strain_on_(0 0 1)_unless_another_is_named": {"strain_%": [-2.0, -1.0, 0.0, 1.0, 2.0], "stress_GPa": [-3.05, -1.47, 0.0, 1.36, 2.62], "volume_change_per_unit_strain": 1.3, "band_gap_eV": [0.714, 0.735, 0.74, 0.598, 0.45], "rise_of_the_valence_top_beyond_its_mean_slope_meV": [102, 49, 0, 90, 178], "what_spin–orbit_coupling_would_add_to_that_rise_meV": [1, 1, 0, -35, -53], "charge_0": {"plane": ["(0 1 0)", "(0 1 0)", null, "(0 0 1)", "(0 0 1)"], "change_in_formation_energy_meV": [-364, -155, 0, 1, -28], "mean_distance_from_H_to_its_1_nearest_Ge_Å": [1.545, 1.54, 1.538, 1.54, 1.543]}, "charge_-1": {"change_in_formation_energy_meV": [-305, -126, 0, -57, -145], "mean_distance_from_H_to_its_1_nearest_Ge_Å": [1.54, 1.537, 1.537, 1.539, 1.541]}, "charge_-2": {"plane": ["(0 1 0)", "(0 1 0)", null, "(0 0 1)", "(0 0 1)"], "change_in_formation_energy_meV": [-470, -215, 0, -169, -359], "mean_distance_from_H_to_its_1_nearest_Ge_Å": [1.539, 1.538, 1.539, 1.541, 1.543]}, "(0/-1)_above_the_valence_band_eV": [0.233, 0.204, 0.174, 0.117, 0.057], "(-1/-2)_above_the_valence_band_eV": [0.284, 0.36, 0.449, 0.337, 0.236]}, "uniaxial_stress_along_[1 1 0]_unless_another_is_named": {"strain_%": [-1.0, 0.0, 1.0], "stress_GPa": [-1.42, 0.0, 1.35], "volume_change_per_unit_strain": 0.64, "band_gap_eV": [0.639, 0.74, 0.615], "rise_of_the_valence_top_beyond_its_mean_slope_meV": [68, 0, 43], "what_spin–orbit_coupling_would_add_to_that_rise_meV": [-26, 0, -11], "charge_0": {"direction": ["[1 0 1]", null, "[1 1 0]"], "change_in_formation_energy_meV": [-152, 0, -19], "mean_distance_from_H_to_its_1_nearest_Ge_Å": [1.539, 1.538, 1.539]}, "charge_-1": {"direction": ["[1 1 0]", null, "[1 -1 0]"], "change_in_formation_energy_meV": [-132, 0, -52], "mean_distance_from_H_to_its_1_nearest_Ge_Å": [1.537, 1.537, 1.538]}, "charge_-2": {"direction": ["[1 0 1]", null, "[1 0 -1]"], "change_in_formation_energy_meV": [-244, 0, -92], "mean_distance_from_H_to_its_1_nearest_Ge_Å": [1.539, 1.539, 1.54]}, "(0/-1)_above_the_valence_band_eV": [0.194, 0.174, 0.142], "(-1/-2)_above_the_valence_band_eV": [0.337, 0.449, 0.409]}}, "run_times": ["HSE06 relaxation and search for lower states of the perfect supercell, in the DFT code (256 atoms): 115 s on one H200.", "HSE06 relaxation and search for lower states, in the DFT code, 3 runs (256 atoms): 147 to 156 s each on one H100.", "HSE06 relaxations and searches for lower states under strain of the perfect supercell, in the DFT code, 3 runs (256 atoms): 223 to 445 s each on one H100.", "HSE06 relaxations and searches for lower states under strain of the perfect supercell, in the DFT code, 4 runs (256 atoms): 217 to 415 s each on one H200.", "HSE06 relaxations and searches for lower states under strain, in the DFT code, 3 runs (256 atoms): 1,051 to 1,180 s each on one H100.", "r²SCAN relaxation and search for lower states of the perfect supercell, in the DFT code, 2 runs (256 to 440 atoms): 295 to 1,327 s each on 32 vCPUs (AMD EPYC).", "r²SCAN relaxation, in the DFT code, 2 runs (256 atoms): 310 to 646 s each on 32 vCPUs (AMD EPYC 9755).", "HSE06 relaxation, in the DFT code, 2 runs (256 atoms): 35 to 57 s each on one H100.", "DD-r²SCAN relaxation and search for lower states of the perfect supercell, in the DFT code (256 atoms): 132 s on one H200.", "DD-r²SCAN relaxation and search for lower states, in the DFT code, 3 runs (256 atoms): 176 to 209 s each on one H100.", "r²SCAN relaxation and search for lower states, in the DFT code, 6 runs (256 to 440 atoms): 1,590 to 3,948 s each on 32 vCPUs (AMD EPYC, AMD EPYC 9755).", "r²SCAN relaxation and search for lower states of the perfect supercell, in the DFT code, in which at least one calculation stopped for want of memory (440 atoms): 651 s on 32 vCPUs (AMD EPYC 9755).", "r²SCAN relaxation and search for lower states, in the DFT code, in which at least one calculation stopped for want of memory, 3 runs: 582 to 1,136 s each on 32 vCPUs (AMD EPYC 9755)."]}